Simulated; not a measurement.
{"subject": "Diffusion of the Cu interstitial along the (112)[1-10] symmetric tilt boundary of CuAl2 (θ phase)", "series": ["Interstitials diffusing along the (112)[1-10] symmetric tilt boundary of CuAl2 (θ phase), in which the moving element changes", "Diffusion of the Cu interstitial along grain boundaries of CuAl2 (θ phase), in which the boundary changes"], "method": "Plane-wave PAW r²SCAN in our DFT code, at a cutoff of 450 eV, with no spin–orbit coupling, zero-point energy, tunnelling or entropy. The periodic cell has 138 sites and one defect, 9.8 Å from its images. Its size is fixed, as are the atoms at its second boundary, 12.1 Å away. The perfect crystal's cell has 96 sites, and meshes that are about as dense. A learned potential proposed the defect's forms and the hops between them, some of several atoms at once, within about 4.5 Å of the boundary. An optimiser of ours then relaxed on r²SCAN's forces the forms that might be lowest, and the forms and saddles of the lowest routes, aiming at 0.03 eV/Å, on 6 k-points and with a Gaussian smearing of 0.25 eV. Those runs had no spin. Hops in which atoms pass from site to site in a ring round the cell, or that take an antisite about half its width from the rest of the defect, were left out. Each relaxed hop was traced from end to end, in steps that move no atom by more than about 1 Å, so a short one may have no points but its ends and its top. No frequencies were calculated. Each energy is a single point on 31 k-points, with a search for lower electronic states, extrapolated from a smearing of 0.15 eV. There the program solves a few k-points and interpolates to the rest, and the search's trials take a coarser mesh. The other methods are such single points on r²SCAN's deciding structures, on 31 k-points, scaled to their own volume of CuAl2: PBEsol (360 eV, lengths × 1.0011) and RPBE (360 eV, lengths × 1.0199). Lengths, charges and moments are r²SCAN's. A route is a chain of hops that carries the defect on without end, at least partly along the named direction, and its migration barrier is its highest point over that defect's lowest form. Forms with Cu on the other element's site, beside an extra atom of that, were sought too, and a barrier counts from one if it's lowest. Hops to them weren't sought systematically, though any that turned up count, and that atom wasn't followed away. The clean boundary has the crystal's composition, and a strongly bound defect may mean that a real one doesn't. Each migration barrier counts from the lowest state in its own cell, so where the boundary binds the mover it can have a higher one than the crystal and still carry more.", "known_errors": "In random cases without a gap, a second search, twice as hard and on another potential, changed the easiest direction's value by 0.03 eV on average (2% of the mean value), and by over 0.1 eV in 4 of 32, and the other direction's by 0.02 eV on average (1% of the mean value), and by over 0.1 eV in 3 of 32. In tests, mostly of metals' grain boundaries, a new search in a cell of about twice the area changed the easiest direction's value by 0.15 eV on average (8% of the mean value), and by over 0.1 eV in 7 of 12, and the other direction's by 0.13 eV on average (6% of the mean value), and by over 0.1 eV in 3 of 11. One ordered boundary or interface at 0 K isn't a real one, which is more disordered and has many routes.", "lab_check": "Too few measurements could be compared to pass or fail our migration barriers in conducting compounds. The mean error of r²SCAN was 1.56 eV for 3 loosely measured activation energies of guests in films of TiN (205% of their size, with all of ours too high). Such measurements disagree widely, and a film may have open gaps between its grains.", "clean_boundary": {"method": "r²SCAN", "crystal": "θ phase", "disorientation_deg": 59.03, "energy_J_m2": 0.232, "excess_volume_A": 0.06, "roomiest_hole_radius_A": 2.33, "roomiest_hole_radius_in_the_bulk_A": 1.85, "repeat_in_coincidence_cells": 2, "found_by": "A search of 14,672 trials on interatomic potentials, ranked by the learned PET-MAD, varied the grains' slide, the boundary's number of atoms and its repeat, at the crystal's composition. r²SCAN relaxed the lowest candidates, and this is the lowest of those that ended soundly, or the simplest that ties with it."}, "doubts": ["Some of these results are doubtful; see the notes after them."], "in_the_perfect_crystal": [{"defect": "the Cu interstitial", "searched": {"PET-MAD": {"starts": 88, "forms": 2, "paths": 54}, "r²SCAN": {"forms": 2, "paths": 1}}, "forms": [{"form": "A", "atoms_between_sites": ["Cu"], "Cu_atom_farthest_off_a_site": {"neighbours_A": {"Al": [2.25, 2.27, 2.27, 2.5, 2.5], "Cu": [2.56, 2.56, 2.56, 2.57]}, "next_atom_beyond_those_A": 3.54, "Voronoi_volume_A3": 11.9, "from_the_nearest_Cu_site_A": 2.59, "Bader_charge_e": -2.01}, "host_atoms_well_off_their_sites": 1, "over_the_lowest_form_eV": {"r²SCAN": 0.0}}, {"form": "B", "atoms_between_sites": ["Al", "Al", "Cu", "Cu"], "Cu_atom_farthest_off_a_site": {"neighbours_A": {"Al": [2.26, 2.27, 2.29, 2.5, 2.58], "Cu": [2.49, 2.5, 2.54, 2.64]}, "next_atom_beyond_those_A": 3.76, "Voronoi_volume_A3": 12.2, "from_the_nearest_Cu_site_A": 2.44}, "host_atoms_well_off_their_sites": 2, "over_the_lowest_form_eV": {"r²SCAN": 1.67}}], "main_hops": [{"hop": 1, "between_forms": ["A", "A"], "atoms_that_move_A": [["Cu", 2.97]], "Cu_at_the_top": {"neighbours_A": {"Al": [2.22, 2.27, 2.32, 2.37, 2.8], "Cu": [2.56, 2.72]}, "next_atom_beyond_those_A": 2.92, "Voronoi_volume_A3": 13.4}, "top_over_its_two_ends_eV": {"r²SCAN": [0.74, 0.74]}, "top_over_the_lowest_form_eV": {"r²SCAN": 0.74}}], "lowest_route_in_any_direction": {"hops_in_a_repeat": 2, "repeat_A": 4.8, "highest_hop": 1, "migration_barrier_eV": {"r²SCAN": 0.74, "PBEsol": 0.68, "RPBE": 0.6}}}], "at_the_boundary": [{"defect": "the Cu interstitial", "searched": {"PET-MAD": {"starts": 393, "forms": 83, "paths": 1122}, "r²SCAN": {"forms": 14, "paths": 7, "further_tops_looked_at": 26}}, "forms": [{"form": "A", "atoms_between_sites": ["Cu"], "Cu_atom_farthest_off_a_site": {"height_A": 0.25, "neighbours_A": {"Al": [2.39, 2.42, 2.46, 2.48, 2.52, 2.57, 2.71, 3.11], "Cu": [2.53, 2.73, 2.89]}, "next_atom_beyond_those_A": 3.57, "Voronoi_volume_A3": 12.8, "from_the_nearest_Cu_site_A": 2.51}, "host_atoms_well_off_their_sites": 1, "over_the_lowest_form_eV": {"r²SCAN": 0.0}}, {"form": "B", "atoms_between_sites": ["Al", "Al", "Al", "Al", "Al", "Cu", "Cu", "Cu", "Cu"], "Cu_atom_farthest_off_a_site": {"height_A": 0.62, "neighbours_A": {"Al": [2.41, 2.42, 2.46, 2.49, 2.5, 2.57, 2.68, 2.87], "Cu": [2.63, 2.86, 3.0]}, "next_atom_beyond_those_A": 3.66, "Voronoi_volume_A3": 12.9, "from_the_nearest_Cu_site_A": 2.55}, "host_atoms_well_off_their_sites": 6, "over_the_lowest_form_eV": {"r²SCAN": 0.21}}, {"form": "C", "antisites": ["Al on Cu", "Cu on Al"], "atoms_between_sites": ["Cu"], "Cu_atom_farthest_off_a_site": {"height_A": 0.26, "neighbours_A": {"Cu": [2.51, 2.53], "Al": [2.52, 2.53, 2.59, 2.62, 2.75, 2.84, 2.87, 2.9, 2.96, 3.14]}, "next_atom_beyond_those_A": 3.63, "Voronoi_volume_A3": 13.9, "from_the_nearest_Cu_site_A": 2.52}, "host_atoms_well_off_their_sites": 3, "over_the_lowest_form_eV": {"r²SCAN": 0.37}}, {"form": "D", "atoms_between_sites": ["Cu"], "Cu_atom_farthest_off_a_site": {"height_A": 1.79, "neighbours_A": {"Al": [2.3, 2.33, 2.34, 2.52, 2.53, 2.59], "Cu": [2.54, 2.64, 2.77]}, "next_atom_beyond_those_A": 3.67, "Voronoi_volume_A3": 13.1, "from_the_nearest_Cu_site_A": 2.59}, "host_atoms_well_off_their_sites": 1, "over_the_lowest_form_eV": {"r²SCAN": 0.43}}, {"form": "E", "antisites": ["Cu on Al"], "atoms_between_sites": ["Al", "Al"], "Cu_atom_farthest_off_a_site": {"height_A": 0.27, "neighbours_A": {"Al": [2.38, 2.41, 2.51, 2.62, 2.64, 3.02], "Cu": [2.49, 2.55, 2.6, 2.78, 3.11]}, "next_atom_beyond_those_A": 3.53, "Voronoi_volume_A3": 13.7, "from_the_nearest_Cu_site_A": 2.34}, "host_atoms_well_off_their_sites": 2, "over_the_lowest_form_eV": {"r²SCAN": 0.52}}, {"form": "F", "atoms_between_sites": ["Al", "Cu", "Cu"], "Cu_atom_farthest_off_a_site": {"height_A": 0.63, "neighbours_A": {"Al": [2.35, 2.36, 2.42, 2.45, 2.54, 2.63], "Cu": [2.59, 2.59, 2.61]}, "next_atom_beyond_those_A": 3.03, "Voronoi_volume_A3": 12.5, "from_the_nearest_Cu_site_A": 2.58}, "host_atoms_well_off_their_sites": 2, "over_the_lowest_form_eV": {"r²SCAN": 0.52}}, {"form": "G", "atoms_between_sites": ["Al", "Cu", "Cu"], "Cu_atom_farthest_off_a_site": {"height_A": 0.57, "neighbours_A": {"Al": [2.37, 2.42, 2.43, 2.51, 2.56, 2.59], "Cu": [2.49, 2.56]}, "next_atom_beyond_those_A": 2.87, "Voronoi_volume_A3": 12.8, "from_the_nearest_Cu_site_A": 2.42}, "host_atoms_well_off_their_sites": 3, "over_the_lowest_form_eV": {"r²SCAN": 0.53}}, {"form": "H", "atoms_between_sites": ["Al", "Cu", "Cu"], "Cu_atom_farthest_off_a_site": {"height_A": 0.35, "neighbours_A": {"Al": [2.35, 2.35, 2.51, 2.66, 2.66, 2.82], "Cu": [2.38, 2.5, 2.52, 2.74]}, "next_atom_beyond_those_A": 3.43, "Voronoi_volume_A3": 12.5, "from_the_nearest_Cu_site_A": 1.53}, "host_atoms_well_off_their_sites": 2, "over_the_lowest_form_eV": {"r²SCAN": 0.69}}, {"form": "I", "atoms_between_sites": ["Cu", "Cu"], "Cu_atom_farthest_off_a_site": {"height_A": 1.31, "neighbours_A": {"Al": [2.29, 2.32, 2.37, 2.58, 2.68, 2.76], "Cu": [2.46, 2.55, 2.58, 2.88]}, "next_atom_beyond_those_A": 3.46, "Voronoi_volume_A3": 12.4, "from_the_nearest_Cu_site_A": 1.56}, "host_atoms_well_off_their_sites": 1, "over_the_lowest_form_eV": {"r²SCAN": 0.94}}, {"form": "J", "atoms_between_sites": ["Al", "Cu"], "Cu_atom_farthest_off_a_site": {"height_A": 2.12, "neighbours_A": {"Al": [2.3, 2.32, 2.34, 2.45, 2.67, 2.72], "Cu": [2.66, 2.67, 2.83]}, "next_atom_beyond_those_A": 3.09, "Voronoi_volume_A3": 13.2, "from_the_nearest_Cu_site_A": 2.67}, "host_atoms_well_off_their_sites": 1, "over_the_lowest_form_eV": {"r²SCAN": 1.11}}], "main_hops": [{"hop": 1, "between_forms": ["H", "I"], "atoms_that_move_A": [["Cu", 2.1], ["Al", 1.44]], "Cu_at_the_top": {"height_A": 0.77, "neighbours_A": {"Al": [2.32, 2.37, 2.44, 2.51, 2.54], "Cu": [2.37, 2.51, 2.79]}, "next_atom_beyond_those_A": 3.05, "Voronoi_volume_A3": 12.8}, "top_over_its_two_ends_eV": {"r²SCAN": [0.4, 0.15]}, "top_over_the_lowest_form_eV": {"r²SCAN": 1.09}}, {"hop": 2, "between_forms": ["A", "H"], "atoms_that_move_A": [["Cu", 2.97], ["Cu", 1.36], ["Al", 0.84]], "Cu_at_the_top": {"height_A": 0.15, "neighbours_A": {"Al": [2.35, 2.35, 2.36, 2.53, 2.61, 2.74], "Cu": [2.43, 2.61]}, "next_atom_beyond_those_A": 3.12, "Voronoi_volume_A3": 13.6}, "top_over_its_two_ends_eV": {"r²SCAN": [1.11, 0.42]}, "top_over_the_lowest_form_eV": {"r²SCAN": 1.11}}, {"hop": 3, "between_forms": ["I", "J"], "atoms_that_move_A": [["Cu", 2.12], ["Cu", 1.32]], "Cu_at_the_top": {"height_A": 2.23, "neighbours_A": {"Al": [2.29, 2.34, 2.35, 2.46]}, "next_atom_beyond_those_A": 2.72, "Voronoi_volume_A3": 13.7}, "top_over_its_two_ends_eV": {"r²SCAN": [0.2, 0.03]}, "top_over_the_lowest_form_eV": {"r²SCAN": 1.14}}, {"hop": 4, "between_forms": ["F", "J"], "atoms_that_move_A": [["Cu", 3.56], ["Cu", 1.27], ["Al", 1.23], ["Al", 0.95], ["Al", 0.81]], "Cu_at_the_top": {"height_A": 1.75, "neighbours_A": {"Al": [2.29, 2.3, 2.33, 2.37, 2.45], "Cu": [2.47, 2.58, 2.63]}, "next_atom_beyond_those_A": 3.35, "Voronoi_volume_A3": 12.7}, "top_over_its_two_ends_eV": {"r²SCAN": [0.74, 0.15]}, "top_over_the_lowest_form_eV": {"r²SCAN": 1.26}}], "lowest_route_along_[1-10]": {"hops_in_a_repeat": 6, "repeat_A": {"[1-10]": 8.49, "[11-1]": 4.88}, "highest_hop": 4, "migration_barrier_eV": {"r²SCAN": 1.26, "PBEsol": 1.31, "RPBE": 1.1}}, "lowest_route_along_[11-1]": {"hops_in_a_repeat": 6, "repeat_A": {"[1-10]": 8.49, "[11-1]": 4.88}, "highest_hop": 4, "migration_barrier_eV": {"r²SCAN": 1.26, "PBEsol": 1.31, "RPBE": 1.1}}}], "result": {"in the perfect crystal": {"migration_barrier_eV": {"r²SCAN": 0.74, "PBEsol": 0.68, "RPBE": 0.6}}, "along [1-10]": {"migration_barrier_eV": {"r²SCAN": 1.26, "PBEsol": 1.31, "RPBE": 1.1}}, "along [11-1]": {"migration_barrier_eV": {"r²SCAN": 1.26, "PBEsol": 1.31, "RPBE": 1.1}}, "segregation_energy_eV_negative_if_bound": {"r²SCAN": -1.24, "PBEsol": -1.24, "RPBE": -1.07}, "easiest_top_over_the_lowest_state_in_the_perfect_crystal_eV": {"r²SCAN": 0.02, "PBEsol": 0.07, "RPBE": 0.03}, "easiest_direction_less_the_perfect_crystal_eV": {"r²SCAN": 0.52, "PBEsol": 0.63, "RPBE": 0.5}, "agreement": "The methods agree on the sign. In r²SCAN, PBEsol and RPBE the migration barrier is higher along the boundary. They span 0.13 eV, or 21% of the largest.", "with_the_segregation_energy_counted": {"about": "That difference plus the segregation energy is the change in the activation energy of the flux that this defect carries, while it's dilute and in equilibrium with the perfect crystal. A strongly bound one soon fills its sites, and then gains less. Another defect may carry more.", "easiest_direction_less_the_perfect_crystal_eV": {"r²SCAN": -0.72, "PBEsol": -0.61, "RPBE": -0.57}, "agreement": "The methods agree on the sign. In r²SCAN, PBEsol and RPBE that flux has a lower activation energy along the boundary. They span 0.15 eV, or 21% of the largest."}, "second_code": "On the same structures and the relaxations' k-points, r²SCAN gives the easiest route a migration barrier of 1.23 eV in our DFT code and 1.21 eV in VASP, 2% apart.", "log10_rates": {"about": "The common logarithm of (kT/h) exp(−E/kT), per second, with that migration barrier as E. The prefactor is assumed, and entropies and correlation are left out, so it may be off by a few powers of ten. It's for a defect that is already there.", "at_100_C": {"easiest direction": {"r²SCAN": -4.1, "PBEsol": -4.8, "RPBE": -2.0, "spread": 2.8}, "perfect crystal": {"r²SCAN": 2.9, "PBEsol": 3.7, "RPBE": 4.8, "spread": 1.9}}, "at_400_C": {"easiest direction": {"r²SCAN": 3.7, "PBEsol": 3.3, "RPBE": 4.9, "spread": 1.6}, "perfect crystal": {"r²SCAN": 7.6, "PBEsol": 8.1, "RPBE": 8.7, "spread": 1.1}}}}, "structures": {"of": "the Cu interstitial, at the boundary, relaxed in r²SCAN", "cell_A": [[8.4873, 4.8752, 0.0], [0.0, 9.7504, 0.0], [0.0, 0.0, 24.1337]], "boundary_at_z_A": 12.07, "symbols": "Al Al Al Al Al Al Al Al Al Al Al Al Al Al Al Cu Cu Cu Cu Cu Cu Cu Cu Cu Cu Cu Al Al Al Al Al Al Al Al Al Al Al Al Al Al Al Al Al Al Al Al Al Al Al Al Al Al Al Al Al Al Al Al Al Al Al Al Al Al Al Al Al Al Al Al Al Al Al Al Al Al Al Al Al Al Al Al Al Al Al Al Al Al Al Al Al Al Al Al Al Al Al Al Al Al Al Al Al Cu Cu Cu Cu Cu Cu Cu Cu Cu Cu Cu Cu Cu Cu Cu Cu Cu Cu Cu Cu Cu Cu Cu Cu Cu Cu Cu Cu Cu Cu Cu Cu Cu Cu Cu Cu", "lowest_form_A": [[5.26, 6.21, 0.24], [5.37, 11.35, 0.3], [1.02, 3.48, 0.87], [1.04, 8.43, 1.06], [6.68, 4.68, 1.79], [3.84, 9.62, 1.83], [6.82, 9.65, 1.85], [3.94, 4.65, 1.85], [4.6, 9.84, 22.17], [7.44, 8.48, 22.81], [7.35, 13.24, 23.09], [3.24, 3.05, 23.46], [3.14, 7.98, 23.46], [8.26, 5.86, 23.91], [8.46, 10.73, 23.94], [2.21, 10.49, 0.03], [5.4, 8.66, 0.21], [7.33, 7.24, 1.54], [7.44, 12.09, 1.56], [3.24, 7.19, 1.64], [3.24, 2.31, 1.65], [5.28, 12.27, 22.18], [5.28, 7.36, 22.19], [1.08, 7.25, 22.24], [1.07, 2.35, 22.29], [2.49, 5.52, 24.07], [1.13, 5.88, 2.39], [1.09, 1.11, 2.4], [5.34, 12.13, 3.07], [5.32, 7.3, 3.08], [8.26, 13.33, 3.76], [8.25, 8.43, 3.78], [2.42, 3.54, 3.82], [2.44, 8.41, 3.83], [5.35, 4.74, 4.45], [5.35, 9.62, 4.46], [1.09, 1.23, 5.21], [1.12, 6.1, 5.22], [6.7, 7.29, 5.85], [6.7, 12.17, 5.85], [3.99, 7.26, 5.9], [4.0, 2.39, 5.9], [1.1, 8.45, 6.52], [1.1, 3.57, 6.52], [5.35, 4.91, 7.28], [5.36, 9.79, 7.28], [8.26, 11.02, 7.91], [8.27, 6.14, 7.9], [2.45, 10.96, 7.99], [2.44, 6.08, 7.99], [5.35, 7.25, 8.6], [5.35, 12.12, 8.59], [1.09, 8.64, 9.3], [1.09, 3.76, 9.3], [6.75, 9.87, 9.84], [6.75, 5.0, 9.83], [3.94, 9.72, 10.03], [3.94, 4.84, 10.03], [1.05, 6.18, 10.79], [1.06, 1.3, 10.8], [5.35, 11.6, 11.36], [5.34, 6.73, 11.35], [0.11, 8.75, 11.83], [0.13, 3.88, 11.83], [3.19, 8.43, 12.3], [3.19, 3.55, 12.29], [7.46, 11.08, 13.07], [7.46, 6.22, 13.03], [1.64, 9.86, 13.91], [4.64, 5.04, 13.97], [1.66, 4.99, 13.92], [4.66, 9.91, 13.96], [7.38, 8.65, 14.48], [7.38, 13.55, 14.47], [3.15, 2.46, 15.14], [3.15, 7.33, 15.14], [0.23, 1.3, 15.87], [0.23, 6.18, 15.87], [6.07, 11.09, 15.92], [6.07, 6.22, 15.92], [3.14, 9.89, 16.54], [3.14, 5.01, 16.54], [7.38, 13.39, 17.3], [7.38, 8.52, 17.3], [1.78, 7.34, 17.94], [1.79, 2.45, 17.95], [4.49, 7.37, 17.98], [4.49, 12.24, 17.98], [7.39, 6.18, 18.6], [7.39, 11.05, 18.61], [3.13, 9.72, 19.37], [3.14, 4.85, 19.38], [0.21, 3.6, 20.0], [0.22, 8.49, 20.01], [6.04, 3.68, 20.06], [6.03, 8.56, 20.07], [3.13, 7.38, 20.69], [3.13, 2.5, 20.69], [7.38, 5.94, 21.38], [7.4, 10.93, 21.4], [1.73, 4.74, 21.92], [1.76, 9.65, 21.93], [4.55, 4.92, 22.08], [7.45, 6.04, 3.74], [7.49, 10.93, 3.79], [3.23, 6.01, 3.81], [3.22, 10.9, 3.83], [7.47, 4.85, 5.83], [7.47, 9.72, 5.85], [3.23, 9.7, 5.9], [3.22, 4.82, 5.9], [7.48, 13.41, 7.92], [7.48, 8.53, 7.93], [3.23, 8.5, 7.99], [3.22, 3.63, 7.99], [3.22, 2.4, 10.11], [3.21, 7.28, 10.11], [7.42, 7.4, 10.16], [7.42, 12.28, 10.14], [6.16, 9.06, 12.06], [6.14, 4.2, 12.04], [3.12, 6.04, 12.31], [1.12, 7.38, 13.59], [1.12, 2.51, 13.59], [5.24, 7.44, 13.7], [5.24, 12.31, 13.7], [1.01, 8.55, 15.85], [1.02, 3.68, 15.86], [5.26, 8.59, 15.92], [5.26, 3.72, 15.91], [1.02, 9.77, 17.93], [1.02, 4.89, 17.93], [5.26, 4.93, 17.98], [5.26, 9.81, 17.99], [1.01, 1.23, 20.02], [1.0, 6.1, 20.02], [5.26, 6.14, 20.06], [5.26, 11.01, 20.08], [3.12, 10.91, 12.32]], "top_of_the_easiest_route_A": [[5.26, 6.21, 0.24], [5.37, 11.35, 0.3], [1.02, 3.48, 0.87], [1.04, 8.43, 1.06], [6.68, 4.68, 1.79], [3.84, 9.62, 1.83], [6.82, 9.65, 1.85], [3.94, 4.65, 1.85], [4.6, 9.84, 22.17], [7.44, 8.48, 22.81], [7.35, 13.24, 23.09], [3.24, 3.05, 23.46], [3.14, 7.98, 23.46], [8.26, 5.86, 23.91], [8.46, 10.73, 23.94], [2.21, 10.49, 0.03], [5.4, 8.66, 0.21], [7.33, 7.24, 1.54], [7.44, 12.09, 1.56], [3.24, 7.19, 1.64], [3.24, 2.31, 1.65], [5.28, 12.27, 22.18], [5.28, 7.36, 22.19], [1.08, 7.25, 22.24], [1.07, 2.35, 22.29], [2.49, 5.52, 24.07], [1.12, 5.88, 2.38], [1.08, 1.11, 2.4], [5.34, 12.12, 3.07], [5.32, 7.29, 3.08], [8.25, 13.32, 3.76], [8.24, 8.42, 3.77], [2.41, 3.53, 3.81], [2.43, 8.4, 3.8], [5.34, 4.73, 4.44], [5.34, 9.61, 4.44], [1.08, 1.21, 5.2], [1.1, 6.07, 5.2], [6.69, 7.26, 5.84], [6.68, 12.14, 5.84], [3.98, 7.24, 5.87], [3.98, 2.36, 5.87], [1.09, 8.43, 6.47], [1.07, 3.55, 6.5], [5.33, 4.88, 7.25], [5.33, 9.75, 7.26], [8.27, 10.99, 7.87], [8.23, 6.1, 7.92], [2.42, 10.93, 7.93], [2.44, 6.05, 7.95], [5.32, 7.2, 8.57], [5.32, 12.1, 8.56], [1.09, 8.68, 9.22], [1.04, 3.63, 9.29], [6.72, 9.86, 9.78], [6.64, 4.92, 9.8], [3.9, 9.68, 9.95], [3.81, 4.77, 10.05], [1.04, 6.06, 10.56], [1.13, 1.37, 10.97], [5.14, 11.57, 11.33], [5.3, 6.58, 11.35], [0.42, 8.7, 11.77], [-0.09, 3.84, 11.81], [3.22, 8.36, 12.31], [3.07, 3.28, 12.35], [7.41, 11.31, 12.53], [7.55, 6.09, 12.9], [1.83, 9.95, 13.86], [4.98, 4.96, 13.67], [2.46, 5.04, 14.37], [4.57, 9.93, 13.91], [7.31, 8.23, 14.6], [7.47, 13.44, 14.45], [3.19, 2.45, 15.15], [3.2, 7.4, 15.32], [0.25, 1.29, 15.85], [0.29, 6.24, 15.96], [6.08, 11.07, 15.89], [6.03, 6.16, 15.9], [3.16, 9.91, 16.56], [3.2, 5.0, 16.77], [7.42, 13.4, 17.28], [7.39, 8.52, 17.36], [1.8, 7.37, 17.98], [1.8, 2.47, 17.96], [4.51, 7.38, 18.0], [4.52, 12.24, 17.95], [7.4, 6.19, 18.61], [7.4, 11.06, 18.6], [3.14, 9.74, 19.37], [3.16, 4.84, 19.47], [0.22, 3.61, 20.02], [0.22, 8.51, 20.01], [6.05, 3.68, 20.07], [6.04, 8.57, 20.08], [3.14, 7.4, 20.7], [3.13, 2.48, 20.71], [7.39, 5.94, 21.38], [7.4, 10.93, 21.41], [1.72, 4.74, 21.94], [1.75, 9.65, 21.93], [4.55, 4.93, 22.09], [7.44, 6.03, 3.73], [7.48, 10.92, 3.79], [3.22, 6.0, 3.8], [3.21, 10.89, 3.82], [7.46, 4.83, 5.82], [7.45, 9.7, 5.84], [3.21, 9.68, 5.87], [3.21, 4.79, 5.88], [7.46, 13.36, 7.91], [7.45, 8.48, 7.92], [3.21, 8.46, 7.94], [3.19, 3.6, 7.96], [3.17, 2.34, 10.07], [3.17, 7.26, 10.09], [7.36, 7.3, 10.15], [7.42, 12.26, 10.15], [5.75, 9.06, 11.81], [6.48, 3.95, 12.05], [3.05, 5.89, 12.22], [1.25, 7.29, 13.64], [1.07, 2.57, 13.63], [5.22, 7.42, 13.67], [5.29, 12.24, 13.68], [1.05, 8.61, 15.82], [1.02, 3.71, 15.87], [5.27, 8.6, 15.9], [5.29, 3.74, 15.85], [1.02, 9.8, 17.93], [1.03, 4.9, 17.98], [5.31, 4.91, 17.99], [5.27, 9.82, 17.99], [1.02, 1.23, 20.03], [1.01, 6.12, 20.04], [5.27, 6.15, 20.06], [5.27, 11.01, 20.07], [0.23, 5.05, 13.82]]}, "notes_on_the_results": {"doubts": ["For the Cu interstitial, at the boundary: its highest hop along [1-10] moves 5 atoms at once, by 7.8 Å in all, in a cell only 9.8 Å wide, so its barrier may depend on that width.", "For the Cu interstitial, at the boundary: its highest hop along [11-1] moves 5 atoms at once, by 7.8 Å in all, in a cell only 9.8 Å wide, so its barrier may depend on that width."]}, "run_times": ["search for forms and paths on the learned potential PET-MAD (139 atoms): 5,013 s on 16 vCPUs (AMD EPYC).", "r²SCAN relaxations of forms, paths and saddles in our DFT code, 30 runs (97 to 139 atoms): 103 to 4,766 s each on 8 vCPUs (AMD EPYC, Intel Xeon).", "search for forms and paths on the learned potential PET-MAD, 12 runs (97 to 139 atoms): 2 to 1,369 s each on 8 vCPUs (AMD EPYC, Intel Xeon).", "r²SCAN single point, with a search for lower electronic states, in our DFT code, 14 runs (139 atoms): 275 to 699 s each on 16 vCPUs (AMD EPYC, AMD EPYC 9755, AMD EPYC 9R45, Intel Xeon, Intel Xeon 6975P-C, Intel Xeon Platinum 8488C).", "PBEsol stresses of the perfect crystal, for its lattice, in our DFT code (6 atoms): 51 s on 16 vCPUs (AMD EPYC).", "PBEsol single point, with a search for lower electronic states, in our DFT code, 2 runs (139 atoms): 184 to 284 s each on 16 vCPUs (Intel Xeon, Intel Xeon 6975P-C).", "RPBE stresses of the perfect crystal, for its lattice, in our DFT code (6 atoms): 49 s on 16 vCPUs (AMD EPYC).", "RPBE single point, with a search for lower electronic states, in our DFT code, 2 runs (139 atoms): 287 to 543 s each on 16 vCPUs (AMD EPYC 9755, Intel Xeon).", "r²SCAN single point, with a search for lower electronic states, in our DFT code (138 atoms): 25 s on one H200.", "PBEsol single point, with a search for lower electronic states, in our DFT code (138 atoms): 15 s on one H200.", "RPBE single point, with a search for lower electronic states, in our DFT code (138 atoms): 16 s on one H100.", "r²SCAN single point, with a search for lower electronic states, in our DFT code, 4 runs (96 to 97 atoms): 247 to 395 s each on 8 vCPUs (AMD EPYC).", "PBEsol single point, with a search for lower electronic states, in our DFT code, 3 runs (96 to 97 atoms): 120 to 153 s each on 8 vCPUs (AMD EPYC, Intel Xeon).", "RPBE single point, with a search for lower electronic states, in our DFT code, 3 runs (96 to 97 atoms): 129 to 206 s each on 8 vCPUs (AMD EPYC, Intel Xeon)."]}